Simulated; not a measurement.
{"material": "amorphous Ge₃₉Se₆₁", "family": "chalcogenide glasses", "design": {"Ge": 39, "As": 0, "Sb": 0, "Si": 0, "Ga": 0, "chalcogens": {"Se": 100}}, "nominal_atomic_percent": {"Ge": 39, "Se": 61.0}, "method": "One small cell of this glass, which a learned potential quenched from the melt. r²SCAN-D3 in the DFT code relaxed the atoms without spin, in a cell whose volume the potential had set, and HSE06 was run on the result. A gap lies between a cell's highest filled and lowest empty levels at Γ. The gap without tail states leaves about four orbitals per hundred atoms out of each band. The formation energy is from the elements' crystals, with no correction. The quench is many orders of magnitude faster than any real melt's, and the glass has no hydrogen or pores, so a deposited film may be denser or lighter. This composition may crystallise or unmix when it is really melted. In tests r²SCAN-D3 lowered the potential's resting cells by 20 to 75 meV/atom, so the potential's structures are approximate.", "check_against_measurements": "None of these values has been checked against measurements.", "atoms_in_the_cell": {"Ge": 31, "Se": 48}, "shows_crystalline_order": false, "formation_energy_ev_per_atom": -0.185, "r2scan_gap_ev": 1.09, "r2scan_gap_without_tail_states_ev": 1.647, "hse06_gap_ev": 1.512, "hse06_gap_without_tail_states_ev": 2.116, "relaxation": {"converged": true, "steps": 8, "energy_change_ev": -2.391, "largest_force_left_ev_per_angstrom": 0.055}, "structure_from_the_learned_potential": {"cubic_cell_side_angstrom": 13.215, "positions_angstrom": {"Ge": [[9.749, 13.08, 8.591], [5.395, 9.599, 4.692], [6.588, 3.445, 12.978], [13.017, 11.172, 8.808], [0.397, 4.375, 6.027], [4.174, 8.151, 8.177], [12.055, 6.285, 12.46], [8.616, 2.033, 4.39], [7.041, 0.668, 1.597], [0.338, 11.654, 12.671], [7.0, 0.98, 10.929], [8.381, 4.785, 6.295], [0.078, 1.541, 8.422], [2.892, 9.553, 11.072], [7.093, 2.375, 7.731], [9.933, 7.557, 11.747], [8.704, 8.275, 4.554], [1.686, 10.092, 5.746], [0.562, 1.899, 0.615], [3.004, 6.574, 4.804], [11.428, 11.333, 4.748], [6.447, 10.333, 10.623], [9.899, 7.405, 1.83], [7.067, 9.506, 1.521], [3.576, 5.597, 11.029], [7.734, 7.308, 9.135], [10.828, 0.061, 1.701], [0.08, 4.934, 9.498], [1.685, 4.061, 2.607], [6.505, 8.534, 12.407], [3.775, 12.047, 3.071]], "Se": [[7.587, 7.157, 2.677], [8.483, 2.666, 11.6], [11.475, 4.473, 10.933], [8.74, 12.329, 0.988], [8.762, 3.898, 8.467], [9.801, 8.638, 9.686], [1.559, 3.092, 9.465], [9.912, 9.222, 0.265], [1.414, 8.265, 4.227], [8.269, 12.151, 10.506], [10.959, 8.191, 3.802], [8.088, 0.348, 6.901], [0.898, 9.26, 7.856], [5.099, 7.45, 5.747], [10.61, 5.334, 1.05], [9.939, 4.098, 4.709], [5.916, 13.18, 3.561], [1.488, 0.476, 12.176], [11.19, 1.48, 9.583], [13.083, 5.041, 3.787], [1.908, 10.042, 0.078], [4.465, 11.526, 10.983], [12.503, 11.616, 1.612], [10.954, 11.295, 7.5], [7.672, 10.373, 4.867], [13.182, 2.034, 6.109], [0.549, 12.022, 5.019], [12.167, 5.554, 7.479], [10.829, 0.628, 4.014], [6.278, 3.712, 5.897], [1.455, 12.834, 8.701], [4.646, 9.599, 2.424], [5.44, 1.758, 9.296], [1.426, 6.724, 10.306], [11.403, 1.966, 0.423], [6.427, 9.423, 8.374], [2.586, 5.056, 6.591], [5.524, 0.957, 12.928], [1.264, 4.163, 0.25], [5.02, 5.994, 9.012], [7.728, 6.47, 11.975], [3.911, 11.219, 5.689], [12.091, 10.756, 10.986], [8.78, 7.105, 6.652], [1.519, 1.667, 2.796], [3.708, 5.262, 2.933], [4.214, 7.738, 12.415], [7.942, 2.833, 1.901]]}}, "structure_relaxed_by_dft": {"cubic_cell_side_angstrom": 13.215, "positions_angstrom": {"Ge": [[10.025, 0.093, 8.871], [5.308, 9.559, 4.662], [6.526, 3.433, 12.691], [13.197, 11.256, 8.686], [0.506, 4.32, 5.946], [4.054, 7.73, 8.32], [12.172, 6.543, 12.459], [8.725, 1.819, 4.502], [6.837, 0.971, 1.704], [0.358, 11.771, 12.646], [6.915, 0.609, 11.094], [8.334, 4.608, 6.459], [0.562, 1.589, 8.275], [2.682, 9.489, 11.291], [7.148, 2.217, 7.847], [9.992, 7.703, 11.71], [8.467, 8.045, 4.55], [1.591, 10.051, 5.671], [0.536, 1.996, 0.537], [2.985, 6.577, 4.734], [11.274, 11.542, 4.843], [6.18, 10.203, 10.738], [9.947, 7.47, 1.829], [7.179, 9.632, 1.528], [3.679, 5.521, 11.048], [7.729, 7.252, 9.297], [10.764, 0.327, 1.71], [0.269, 4.937, 9.507], [1.701, 4.105, 2.497], [6.369, 8.551, 12.544], [3.676, 11.91, 2.916]], "Se": [[7.555, 7.162, 2.426], [8.489, 2.265, 11.533], [11.688, 4.626, 10.997], [8.613, 12.648, 1.242], [8.61, 3.882, 8.714], [9.545, 8.951, 9.767], [1.927, 3.219, 9.327], [9.885, 9.31, 0.365], [1.438, 8.28, 4.116], [8.007, 11.722, 10.865], [10.757, 8.144, 3.968], [8.532, 0.564, 6.785], [0.919, 9.241, 7.783], [5.05, 7.394, 5.652], [10.732, 5.47, 1.045], [9.904, 3.982, 4.884], [5.632, 0.134, 3.553], [1.41, 0.607, 12.058], [11.747, 1.709, 9.373], [13.086, 4.966, 3.741], [1.77, 10.132, 0.305], [4.27, 11.417, 11.185], [12.266, 11.745, 1.425], [11.139, 11.528, 7.462], [7.571, 10.242, 4.964], [0.605, 1.954, 5.942], [0.514, 11.864, 4.711], [12.233, 5.289, 7.487], [11.109, 0.817, 4.037], [6.272, 3.429, 5.986], [1.773, 12.762, 8.543], [4.637, 9.476, 2.411], [5.502, 1.239, 9.238], [1.592, 6.766, 10.202], [11.376, 2.146, 0.372], [6.236, 9.217, 8.543], [2.676, 5.112, 6.545], [5.362, 0.989, 12.947], [1.25, 4.244, 0.179], [5.164, 5.729, 9.078], [7.707, 6.596, 11.932], [3.811, 11.207, 5.59], [12.248, 10.855, 10.845], [8.258, 6.974, 6.693], [1.66, 1.708, 2.629], [3.668, 5.396, 2.787], [4.109, 7.686, 12.495], [7.39, 3.227, 1.844]]}}, "run_times": ["a learned potential's quench at 0.5 K/ps in LAMMPS, 4 melts to a run, 4 runs (400 atoms): 5,039 to 5,072 s each on 4 vCPUs (AMD EPYC).", "a learned potential's quench of 6 small cells in LAMMPS (80 atoms): 164 s on 4 vCPUs (AMD EPYC).", "r²SCAN-D3 relaxation, 6 runs (79 to 80 atoms): 274 to 833 s each on 16 vCPUs (Intel Xeon).", "r²SCAN-D3 single point, 6 runs (79 to 80 atoms): 37 to 60 s each on 16 vCPUs (Intel Xeon).", "HSE06 single point, 6 runs (79 to 80 atoms): 274 to 639 s each on 16 vCPUs (Intel Xeon)."]}